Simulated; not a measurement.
{"property": "how strain changes a point defect's energies", "host": "wurtzite GaN", "formula": "GaN", "defect": "Ca on a site of Ga paired with Si on a site of Ga", "symbol": "Ca_Ga–Si_Ga", "method": "Plane-wave PAW DFT, in a supercell of 300 sites with one k-point at Γ, Gaussian smearing of 0.01 eV and no symmetry, at 0 K and without vibrations, dispersion or spin–orbit coupling. Each charge starts from its own lowest site, structure and spin, which a search of many sites, rebonded shapes and random moves had found in r²SCAN and HSE06, without strain and with an older build. HSE06 relaxed the atoms to 0.005 eV/Å without strain, and to 0.01 at each strain of the series. DD-r²SCAN, r²SCAN and HSEsol each moved the atoms again, without strain. Each method has its own lattice and elastic constants, and its cutoff's middle is 510 eV in HSE06, 570 eV in DD-r²SCAN, 570 eV in r²SCAN and 570 eV in HSEsol. DD-r²SCAN is a dielectric-dependent global hybrid on r²SCAN, whose 18.4% of exact exchange is the inverse of r²SCAN's optical permittivity. G₀W₀ gives only the slope of the host's gap, on r²SCAN's orbitals and lattice and among 6×6×2 k-points, and warned that its gap or screening isn't converged. Each relaxed cell was searched for lower electronic states, with an open shell's net spin held. A strained one starts from the unstrained structure and magnetic order, so another form may come lower under strain. Dipoles come from the stress less the perfect supercell's, averaged over the defect's own symmetry. Charged formation energies have Kumagai and Oba's correction, with r²SCAN's static permittivity and its slope in the strain. Their dipoles take the band edge's own slope, in place of the program's estimated offset.", "known_error": "Against measurements, and as a share of their mean size, HSE06 missed the volumes of 12 dopants in Si, Ge, GaAs and diamond by 20% on average, the pressure shifts of 16 levels in Si, Ge, GaAs and InP by 19%, and the traceless dipoles of 6 defects in Si and diamond by 26%, with every clear sign right. Most of those levels' shifts are largely the band's own. No other host was checked, and so no oxide or nitride.", "definitions": "Strain and stress are positive in tension. The conventional cell's a lies along x and its b in the plane of x and y, and tensors are listed as xx, yy, zz, yz, xz and xy. The elastic dipole is minus the formation energy's slope in the strain, with the atoms' chemical potentials fixed. The relaxation volume is that energy's slope in the pressure, where 1 Å³ is 6.24 meV/GPa. It's the crystal's change of volume at a fixed number of sites. An atom's listed neighbours are only its nearest, and may leave out bonds that are over about a tenth longer. A charged defect's values depend on where its electrons go, and have the Fermi level tied to the valence band's top unless they name the conduction band. Where a strain splits either edge, dipoles and slopes take its mean, while the series takes the highest valence state and the lowest conduction one. Under biaxial strain the crystal is a film on the named plane with a free face, and under uniaxial stress a bar along the named direction with free sides, both by linear elasticity. Slopes are for the printed orientation under each equivalent plane or direction. The series takes at each sign the one that lowers the energy most, as if the defect could turn. Each charge is oriented and turned by itself, so the difference of two charges' printed slopes needn't be a level's. The values hold only for the printed form and its copies under the host's symmetry. Any form on an unlike site or along an unlike bond (basal instead of along c, or the reverse) wasn't strained, though it can lie close in energy and have slopes of the other sign.", "notes": ["r²SCAN has no value for the charge +1, since its spin was shared out differently."], "host_crystal": {"space_group": "P6_3mc", "a_b_c_Å": {"HSE06": [3.185, 3.185, 5.178], "DD-r²SCAN": [3.171, 3.171, 5.157], "r²SCAN": [3.184, 3.184, 5.184], "HSEsol": [3.162, 3.162, 5.143]}, "volume_per_atom_Å3": {"HSE06": 11.37, "DD-r²SCAN": 11.23, "r²SCAN": 11.38, "HSEsol": 11.13}, "bulk_modulus_GPa": {"HSE06": 199, "DD-r²SCAN": 209, "r²SCAN": 196, "HSEsol": 210}, "elastic_constants_in_HSE06_GPa": {"C11": 368, "C12": 134, "C13": 96, "C33": 402, "C44": 101, "C66": 117}, "band_gap_eV": {"HSE06": 3.22, "DD-r²SCAN": 3.81, "r²SCAN": 2.37, "HSEsol": 3.33}, "gap_under_pressure_meV_per_GPa": {"HSE06": 38.6, "DD-r²SCAN": 37.6, "r²SCAN": 35.7, "HSEsol": 36.7, "G₀W₀": 46.2}, "dipole_to_add_per_unit_charge_for_the_conduction_band_in_HSE06_eV": [5.9, 5.9, 11.2, 0.0, 0.0, 0.0]}, "states": [{"charge": 1, "net_spin_μB": 1, "structure_in_HSE06": {"point_group_within_0.04_Å": "1", "in_words": "One Si has 4 N at 1.73 to 1.80 Å, and lies on a site of Ga, which in the perfect crystal has 4 neighbours at a mean 1.95 Å. One Ca has 4 N at 2.19 to 2.26 Å and 3 Ga at 3.14 to 3.16 Å, and lies 0.16 Å from a site of Ga, which in the perfect crystal has 4 neighbours at a mean 1.95 Å. The host's other largest moves are N by 0.43 Å and N by 0.34 Å. The largest moments, in μB, are 0.66 on N.", "nearest_atoms_Å": ["Si 0.84 1.42 0.06", "Ca -0.84 -1.42 -0.06", "N -0.61 0.75 -0.58", "N 0.88 3.11 -0.51", "N 2.29 0.53 -0.52", "N 0.84 1.38 1.85", "N 1.02 -2.43 -0.63", "N -0.76 -1.41 2.18", "N -2.70 -2.53 -0.69", "Ga -0.73 0.51 -2.53", "Ga 0.89 -2.35 -2.52", "Ga -2.40 -2.35 -2.64"]}, "Bader_charges_and_volumes_in_HSE06": "Si +3.12 e and 3.5 Å³; Ca +1.47 e and 11.6 Å³; the perfect host's Ga +1.69 e and 9.1 Å³; the perfect host's N -1.69 e and 13.7 Å³", "elastic_dipole_eV": {"HSE06": [8.3, 10.9, 2.2, 0.2, 0.4, 1.7], "DD-r²SCAN": [9.1, 11.6, 2.4, 0.2, 0.5, 1.8], "HSEsol": [8.7, 11.2, 2.1, 0.2, 0.5, 1.7]}, "relaxation_volume_Å3": {"HSE06": 5.7, "DD-r²SCAN": 5.9, "HSEsol": 5.6}, "relaxation_volume_with_the_Fermi_level_at_the_conduction_band_Å3": {"HSE06": 11.9, "DD-r²SCAN": 11.9, "HSEsol": 11.5}, "slopes_of_the_formation_energy": {"meV_per_%_of_biaxial_strain": {"(0 0 1)": {"HSE06": -181, "DD-r²SCAN": -195, "HSEsol": -189}}, "meV_per_%_of_strain_under_uniaxial_stress": {"[1 0 0]": {"HSE06": -45, "DD-r²SCAN": -49, "HSEsol": -46}, "[1 1 0]": {"HSE06": -89, "DD-r²SCAN": -95, "HSEsol": -92}, "[0 1 0]": {"HSE06": -51, "DD-r²SCAN": -53, "HSEsol": -51}}}}, {"charge": 0, "net_spin_μB": 0, "structure_in_HSE06": {"point_group_within_0.1_Å": "1", "in_words": "One Ca has 4 N at 2.21 to 2.26 Å and 3 Ga at 3.15 to 3.17 Å, and lies on a site of Ga, which in the perfect crystal has 4 neighbours at a mean 1.95 Å. One Si has 4 N at 1.72 to 1.80 Å, and lies on a site of Ga, which in the perfect crystal has 4 neighbours at a mean 1.95 Å. The host's other largest moves are N by 0.37 Å.", "nearest_atoms_Å": ["Ca 0.82 1.40 -0.03", "Si -0.82 -1.40 0.03", "N -0.99 0.18 -0.62", "N -2.25 -2.29 -0.53", "N -0.77 -1.38 1.83", "N 0.68 -2.21 -0.54", "N 0.84 3.51 -0.68", "N 2.65 0.35 -0.67", "N 0.84 1.39 2.21", "Ga -0.80 0.42 -2.55", "Ga 0.84 3.29 -2.56", "Ga 2.48 0.45 -2.55"]}, "Bader_charges_and_volumes_in_HSE06": "Ca +1.46 e and 11.4 Å³; Si +3.12 e and 3.5 Å³", "elastic_dipole_eV": {"HSE06": [7.3, 9.4, 2.8, 0.0, 0.0, 1.7], "DD-r²SCAN": [7.9, 10.1, 3.1, 0.0, 0.0, 1.8], "r²SCAN": [7.4, 9.5, 2.8, 0.0, 0.0, 1.8], "HSEsol": [7.7, 9.8, 3.0, 0.0, 0.1, 1.8]}, "relaxation_volume_Å3": {"HSE06": 5.2, "DD-r²SCAN": 5.4, "r²SCAN": 5.4, "HSEsol": 5.2}, "slopes_of_the_formation_energy": {"meV_per_%_of_biaxial_strain": {"(0 0 1)": {"HSE06": -153, "DD-r²SCAN": -165, "r²SCAN": -156, "HSEsol": -160}}, "meV_per_%_of_strain_under_uniaxial_stress": {"[1 0 0], [0 1 0]": {"HSE06": -39, "DD-r²SCAN": -41, "r²SCAN": -39, "HSEsol": -40}, "[1 1 0]": {"HSE06": -79, "DD-r²SCAN": -83, "r²SCAN": -80, "HSEsol": -81}}}}], "levels": [{"transition": "(+1/0)", "above_the_valence_band_eV": {"HSE06": 0.22, "DD-r²SCAN": 0.5, "HSEsol": 0.17}, "growth_of_its_distance_from_the_valence_band_meV_per_GPa": {"HSE06": -3, "DD-r²SCAN": -3, "HSEsol": -3}, "growth_of_its_distance_from_the_conduction_band_meV_per_GPa": {"HSE06": 42, "DD-r²SCAN": 41, "HSEsol": 39}}], "agreement_of_the_methods": "Each of the defect's volumes and slopes has 3 to 4 methods. Of the 11 that aren't close to zero, they agree on every sign, and their range is a median 6% of the largest size.", "series_in_HSE06": {"hydrostatic_pressure": {"volume_change_%": [-1.5, 0.0, 1.5], "pressure_GPa": [3.09, 0.0, -2.88], "band_gap_eV": [3.341, 3.225, 3.11], "charge_+1": {"change_in_formation_energy_meV": [106, 0, -106], "the_same_at_the_conduction_band_meV": [222, 0, -221], "mean_distance_from_Si_to_its_4_nearest_N_Å": [1.766, 1.774, 1.781], "mean_distance_from_Ca_to_its_4_nearest_N_Å": [2.221, 2.233, 2.245]}, "charge_0": {"change_in_formation_energy_meV": [98, 0, -97], "mean_distance_from_Ca_to_its_4_nearest_N_Å": [2.215, 2.227, 2.239], "mean_distance_from_Si_to_its_4_nearest_N_Å": [1.766, 1.773, 1.781]}, "(+1/0)_above_the_valence_band_eV": [0.213, 0.221, 0.23]}, "biaxial_strain_on_(0 0 1)": {"strain_%": [-2.0, -1.0, 0.0, 1.0, 2.0], "stress_GPa": [-9.77, -4.71, 0.0, 4.37, 8.4], "volume_change_per_unit_strain": 1.52, "band_gap_eV": [3.321, 3.282, 3.225, 3.094, 2.944], "rise_of_the_valence_top_beyond_its_mean_slope_meV": [15, 4, 0, 62, 137], "charge_+1": {"change_in_formation_energy_meV": [350, 179, 0, -125, -247], "the_same_at_the_conduction_band_meV": [446, 236, 0, -256, -528], "mean_distance_from_Si_to_its_4_nearest_N_Å": [1.76, 1.767, 1.774, 1.781, 1.787], "mean_distance_from_Ca_to_its_4_nearest_N_Å": [2.204, 2.218, 2.233, 2.249, 2.265]}, "charge_0": {"change_in_formation_energy_meV": [285, 148, 0, -158, -322], "mean_distance_from_Ca_to_its_4_nearest_N_Å": [2.2, 2.213, 2.227, 2.242, 2.257], "mean_distance_from_Si_to_its_4_nearest_N_Å": [1.76, 1.767, 1.773, 1.78, 1.787]}, "(+1/0)_above_the_valence_band_eV": [0.156, 0.191, 0.221, 0.188, 0.146]}, "uniaxial_stress_along_[1 0 0]_unless_another_is_named": {"strain_%": [-1.0, 0.0, 1.0], "stress_GPa": [-3.15, 0.0, 3.02], "volume_change_per_unit_strain": 0.52, "band_gap_eV": [3.206, 3.225, 3.166], "rise_of_the_valence_top_beyond_its_mean_slope_meV": [39, 0, 36], "charge_+1": {"direction": ["[1 0 0]", null, "[1 1 0]"], "change_in_formation_energy_meV": [78, 0, -58], "the_same_at_the_conduction_band_meV": [60, 0, -116], "mean_distance_from_Si_to_its_4_nearest_N_Å": [1.771, 1.774, 1.775], "mean_distance_from_Ca_to_its_4_nearest_N_Å": [2.228, 2.233, 2.24]}, "charge_0": {"direction": ["[1 0 0]", null, "[1 1 0]"], "change_in_formation_energy_meV": [36, 0, -81], "mean_distance_from_Ca_to_its_4_nearest_N_Å": [2.223, 2.227, 2.233], "mean_distance_from_Si_to_its_4_nearest_N_Å": [1.771, 1.773, 1.775]}, "(+1/0)_above_the_valence_band_eV": [0.179, 0.221, 0.197]}}, "run_times": ["HSE06 relaxation and search for lower states of the perfect supercell, in the DFT code (300 atoms): 44 s on one H100.", "HSE06 relaxation and search for lower states, in the DFT code, 2 runs (300 atoms): 49 to 56 s each on one H100.", "HSE06 relaxations and searches for lower states under strain of the perfect supercell, in the DFT code, 4 runs (300 atoms): 83 to 145 s each on one H200.", "HSE06 relaxations and searches for lower states under strain, in the DFT code, 2 runs (300 atoms): 318 to 355 s each on one H100.", "DD-r²SCAN relaxation and search for lower states of the perfect supercell, in the DFT code (300 atoms): 58 s on one H200.", "DD-r²SCAN relaxation and search for lower states, in the DFT code, 2 runs (300 atoms): 65 to 68 s each on one H100.", "r²SCAN relaxation and search for lower states of the perfect supercell, in the DFT code (300 atoms): 103 s on 32 vCPUs (AMD EPYC).", "r²SCAN relaxation and search for lower states, in the DFT code, 2 runs (300 atoms): 133 to 516 s each on 32 vCPUs (AMD EPYC 9755).", "HSEsol relaxation and search for lower states of the perfect supercell, in the DFT code (300 atoms): 53 s on one H200.", "HSEsol relaxation and search for lower states, in the DFT code, 2 runs (300 atoms): 60 to 71 s each on one H100."]}